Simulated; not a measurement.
{"formula": "YMg4Al2", "space_group": "Cmmm", "property": "orbital make-up of the electronic states", "method": {"name": "r²SCAN, with Löwdin's projections of the states", "program": "our DFT code", "known_error": "In our tests on 61 crystals, our DFT code and VASP agreed within 0.05 eV on a centre and 1 point on a share nine times in ten, but another choice of orbitals often changes a share by 10 to 60% of itself, and typically moves a centre by 0.1 eV, or by 0.3 for an early metal's d and 0.7 for a metal's p."}, "notes": ["Our DFT code projects the states on free atoms' orbitals, made orthogonal by Löwdin's method, and our own script averages over energy, so counts and shares are approximate.", "A shell's centre is the mean energy of the middle 80% of its filled states, over all its element's atoms, and its marks are the means around their 10% and 90% points. Its count includes its share of the bonds, so a formally empty shell has one too.", "Energies are from the Fermi level, and states are counted down to −17 eV. A shell may have gaps between its marks, so its centre is a mean and needn't be a level. Weight in a distant band can pull a mark far out, and the centre too.", "Densities of states are of both spins, and are converged to about 5%, except beside narrow peaks and in dips. Those at the Fermi level are averaged over about 0.1 eV, so beside a steep edge they take in its tail.", "The d shell of Y is wide enough to take in part of the neighbours' states, so its weight in the filled states and at the Fermi level can be too high."], "caution": "Some of these results are doubtful; see the notes after them.", "structure": {"cell": {"a": 4.343, "b": 16.729, "c": 4.331}, "sites": [["Y", "2a", 0, 0, 0], ["Mg", "4i", 0, 0.3198, 0], ["Mg", "4j", 0, 0.1794, 0.5], ["Al", "4j", 0, 0.4263, 0.5]], "relaxed_in": "r²SCAN", "starting_structure": "a guess, made by putting other elements into a known structure and scaling its cell"}, "values": {"filled_shells": {"Y 4d": {"electrons_per_atom": 2.2, "centre_eV": -1.67, "lower_mark_eV": -5.0, "upper_mark_eV": -0.3}, "Al 3p": {"electrons_per_atom": 3.1, "centre_eV": -2.3, "lower_mark_eV": -5.1, "upper_mark_eV": -0.6}}, "states_at_the_fermi_level_per_eV_per_atom": 0.36, "mean_states_per_eV_per_atom_in_ranges_from_the_fermi_level": {"−1.5 to 0 eV": 0.49, "−0.3 to 0 eV": 0.38, "0 to 0.3 eV": 0.39, "0 to 1.5 eV": 0.45}, "shares_at_the_fermi_level_percent": {"Y 4d": 31, "Al 3p": 29, "the rest": 40}, "states_at_the_fermi_level_per_eV_per_atom_of_its_element": {"Y 4d": 0.76, "Al 3p": 0.36}}, "ground_state": {"method": "r²SCAN", "program": "our DFT code", "energy_above_hull_meV_per_atom": 112, "magnetic_order": "none"}, "notes_on_the_results": {"notes": ["Within 1.5 eV of the Fermi level the density of states, per eV and atom and averaged over about 0.1 eV, is highest (0.69) at +1.20 eV. Within 1.5 eV of the Fermi level it is lowest (0.31) at +0.65 eV.", "The rest of the states lies in shells that aren't named, such as most elements' outer s, or in no orbital, as between the atoms. At the Fermi level it is so large that the named shells are a poor description. Most metals' empty p shells aren't projected on, so their neighbours' counts and shares take in part of that weight."]}, "run_times": {"this_property": ["Our DFT code, r²SCAN single point with density of states (7 atoms, 648 k-points, 3,840-point k-mesh for the density of states): 18 s on 16 vCPUs (AMD EPYC)."]}}